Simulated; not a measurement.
{"series": "Ions by the loss of X from Ti(OH)2X, in the gas", "what_changes": "the ligand X", "about": "These values are gathered from the members' own records, and the series may have further members that aren't given here. A pair of members is compared in the methods that have both. The methods disagree on it if two put it in opposite orders, each by more than any stated margin, and it's otherwise too close to tell if one is within that margin. Signs are counted likewise. A percentage is null where the mean size is within the margin. Agreement between methods doesn't show that they're right.", "quantities": [{"quantity": "the threshold at 0 K of dissociative attachment, with the electron on what is lost, in eV", "methods_and_checks": ["A threshold is the least energy that an electron has to bring for the parts at rest, with no barrier or resonance calculated, and a negative one means that the step gives out energy. Single points in PySCF, in a triple-zeta basis with diffuse functions (quadruple zeta for CCSD(T)), on ωB97X-D3(BJ) structures, with a shared spin–orbit shift and, unless the value is vertical, zero-point energy. A member may never have been made. Each ion has the lowest form that any start reached. Other isomers weren't searched for, and may lie lower. Thresholds of attachment aren't checked against measurements."], "members": [{"member": "e⁻ + TiCp(OH)2 → Ti(OH)2 + Cp⁻ (X = Cp)", "ωB97M-V": 2.22, "PBE0-D3(BJ)": 2.24, "r²SCAN-D4": 2.31, "B2GP-PLYP-D3(BJ)": 2.22, "CCSD(T)": 2.42}, {"member": "e⁻ + TiF(OH)2 → Ti(OH)2 + F⁻ (X = F)", "ωB97M-V": 3.0, "PBE0-D3(BJ)": 3.02, "r²SCAN-D4": 3.18, "B2GP-PLYP-D3(BJ)": 2.96, "CCSD(T)": 3.13}, {"member": "e⁻ + TiCl(OH)2 → Ti(OH)2 + Cl⁻ (X = Cl)", "ωB97M-V": 1.26, "PBE0-D3(BJ)": 1.3, "r²SCAN-D4": 1.4, "B2GP-PLYP-D3(BJ)": 1.31, "CCSD(T)": 1.41}, {"member": "e⁻ + Ti(NMe2)(OH)2 → Ti(OH)2 + NMe2⁻ (X = NMe2, dimethylamido)", "ωB97M-V": 3.0, "PBE0-D3(BJ)": 3.03, "r²SCAN-D4": 3.1, "B2GP-PLYP-D3(BJ)": 3.08, "CCSD(T)": 3.24}, {"member": "e⁻ + Ti(OH)3 → Ti(OH)2 + OH⁻ (X = OH, hydroxo)", "ωB97M-V": 3.35, "PBE0-D3(BJ)": 3.38, "r²SCAN-D4": 3.5, "B2GP-PLYP-D3(BJ)": 3.32, "CCSD(T)": 3.45}], "agreement": {"margin": 0.05, "all methods": {"on_each_member's_sign": {"agree": 5, "disagree": 0}, "on_each_pair's_order": {"agree": 9, "disagree": 1}}, "PBE0-D3(BJ) against ωB97M-V": {"on_each_member's_sign": {"agree": 5, "disagree": 0}, "on_each_pair's_order": {"agree": 9, "disagree": 0, "too_close_to_tell": 1}, "mean_difference": 0.028, "mean_absolute_difference_as_percent_of_the_mean_size": 1.1, "mean_absolute_difference_in_changes_between_members_as_percent_of_their_mean_size": 1.0}, "r²SCAN-D4 against ωB97M-V": {"on_each_member's_sign": {"agree": 5, "disagree": 0}, "on_each_pair's_order": {"agree": 9, "disagree": 0, "too_close_to_tell": 1}, "mean_difference": 0.132, "mean_absolute_difference_as_percent_of_the_mean_size": 5.1, "mean_absolute_difference_in_changes_between_members_as_percent_of_their_mean_size": 4.6}, "B2GP-PLYP-D3(BJ) against ωB97M-V": {"on_each_member's_sign": {"agree": 5, "disagree": 0}, "on_each_pair's_order": {"agree": 9, "disagree": 0, "too_close_to_tell": 1}, "mean_difference": 0.012, "mean_absolute_difference_as_percent_of_the_mean_size": 1.6, "mean_absolute_difference_in_changes_between_members_as_percent_of_their_mean_size": 6.5}, "CCSD(T) against ωB97M-V": {"on_each_member's_sign": {"agree": 5, "disagree": 0}, "on_each_pair's_order": {"agree": 9, "disagree": 0, "too_close_to_tell": 1}, "mean_difference": 0.164, "mean_absolute_difference_as_percent_of_the_mean_size": 6.4, "mean_absolute_difference_in_changes_between_members_as_percent_of_their_mean_size": 7.1}}}]}